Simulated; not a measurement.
{"material": "HfO2 with Si on 12.5% of the cation sites, as a (111) film at -2% biaxial strain", "wanted": "its permittivity, stiffness and piezoelectric constants", "method": "Plane-wave PAW r²SCAN+rVV10 relaxations, in a cell of 96 sites, from starts that the learned potential PET-MAD proposed.", "no_result": "No stress-free polar phase was found for this composition, so there was no plane from which to strain a film.", "run_times": ["one phase's search with PET-MAD, and its r²SCAN+rVV10 relaxations, 6 runs (96 atoms): 308 to 1,415 s each on 4 vCPUs (AMD EPYC)."]}